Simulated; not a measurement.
{"series": "Adsorption of the hydrogen halides on a free monolayer of h-BN, beyond DFT", "what_changes": "the halogen", "about": "These values are gathered from the members' own records, and the series may have further members that aren't given here. A pair of members is compared in the methods that have both. The methods disagree on it if two put it in opposite orders, each by more than any stated margin, and it's otherwise too close to tell if one is within that margin. Signs are counted likewise. A percentage is null where the mean size is within the margin. Agreement between methods doesn't show that they're right.", "quantities": [{"quantity": "adsorption energy, in eV", "methods_and_checks": ["Plane-wave PAW DFT, with one adsorbate in a periodic slab's cell. A learned potential proposed the poses, r²SCAN+rVV10 relaxed the best, and the other functionals took its lowest structure, which they relaxed again on metals and left as it was elsewhere, so another form may be lower in them. Each value is for the lowest structure found in which the adsorbate stays whole, counted from the clean slab and the free adsorbate, and is negative for binding. A member that reacted in every start, or in effect in its lowest structure, is missing. Reactions weren't searched for and no barrier was calculated, so a member with no remark on a lower product may be only metastable too. Members can also differ in their cell, as each one's coverage shows, and unlike surfaces in their slab's thickness and in how fully they're ended. The methods beyond DFT are single points on r²SCAN+rVV10's structures. The RPA takes the whole slab and PBEsol's orbitals, and rSE adds renormalised single excitations. A CCSD(T)-corrected value is RPA+rSE's on the slab, or failing that r²SCAN+rVV10's, plus CCSD(T)'s difference from it on a capped cluster."], "members": [{"member": "HF", "note": "0.7 per nm²; hydrogen-bonded; in r²SCAN+rVV10 its class is unchecked against measurements; in CCSD(T) its class is unchecked against measurements", "CCSD(T)-corrected": -0.15, "RPA+rSE": -0.18, "RPA": -0.12, "r²SCAN+rVV10": -0.22, "rev-vdW-DF2": -0.2, "RPBE-D3": -0.21, "HSE06-D3": -0.19, "ωB97M-V": -0.19}, {"member": "HCl", "note": "0.7 per nm²; hydrogen-bonded; in r²SCAN+rVV10 its class is unchecked against measurements; in CCSD(T) its class is unchecked against measurements", "CCSD(T)-corrected": -0.15, "RPA+rSE": -0.15, "RPA": -0.11, "r²SCAN+rVV10": -0.19, "rev-vdW-DF2": -0.18, "RPBE-D3": -0.21, "HSE06-D3": -0.2, "ωB97M-V": -0.17}], "agreement": {"margin": 0.05, "all methods": {"on_each_member's_sign": {"agree": 2, "disagree": 0}, "on_each_pair's_order": {"agree": 0, "disagree": 0, "too_close_to_tell": 1}}, "RPA+rSE against CCSD(T)-corrected": {"on_each_member's_sign": {"agree": 2, "disagree": 0}, "on_each_pair's_order": {"agree": 0, "disagree": 0, "too_close_to_tell": 1}, "mean_difference": -0.015, "mean_absolute_difference_as_percent_of_the_mean_size": 10.0, "mean_absolute_difference_in_changes_between_members_as_percent_of_their_mean_size": null}, "RPA against CCSD(T)-corrected": {"on_each_member's_sign": {"agree": 2, "disagree": 0}, "on_each_pair's_order": {"agree": 0, "disagree": 0, "too_close_to_tell": 1}, "mean_difference": 0.035, "mean_absolute_difference_as_percent_of_the_mean_size": 23.3, "mean_absolute_difference_in_changes_between_members_as_percent_of_their_mean_size": null}, "r²SCAN+rVV10 against CCSD(T)-corrected": {"on_each_member's_sign": {"agree": 2, "disagree": 0}, "on_each_pair's_order": {"agree": 0, "disagree": 0, "too_close_to_tell": 1}, "mean_difference": -0.055, "mean_absolute_difference_as_percent_of_the_mean_size": 36.7, "mean_absolute_difference_in_changes_between_members_as_percent_of_their_mean_size": null}, "rev-vdW-DF2 against CCSD(T)-corrected": {"on_each_member's_sign": {"agree": 2, "disagree": 0}, "on_each_pair's_order": {"agree": 0, "disagree": 0, "too_close_to_tell": 1}, "mean_difference": -0.04, "mean_absolute_difference_as_percent_of_the_mean_size": 26.7, "mean_absolute_difference_in_changes_between_members_as_percent_of_their_mean_size": null}, "RPBE-D3 against CCSD(T)-corrected": {"on_each_member's_sign": {"agree": 2, "disagree": 0}, "on_each_pair's_order": {"agree": 0, "disagree": 0, "too_close_to_tell": 1}, "mean_difference": -0.06, "mean_absolute_difference_as_percent_of_the_mean_size": 40.0, "mean_absolute_difference_in_changes_between_members_as_percent_of_their_mean_size": null}, "HSE06-D3 against CCSD(T)-corrected": {"on_each_member's_sign": {"agree": 2, "disagree": 0}, "on_each_pair's_order": {"agree": 0, "disagree": 0, "too_close_to_tell": 1}, "mean_difference": -0.045, "mean_absolute_difference_as_percent_of_the_mean_size": 30.0, "mean_absolute_difference_in_changes_between_members_as_percent_of_their_mean_size": null}, "ωB97M-V against CCSD(T)-corrected": {"on_each_member's_sign": {"agree": 2, "disagree": 0}, "on_each_pair's_order": {"agree": 0, "disagree": 0, "too_close_to_tell": 1}, "mean_difference": -0.03, "mean_absolute_difference_as_percent_of_the_mean_size": 20.0, "mean_absolute_difference_in_changes_between_members_as_percent_of_their_mean_size": null}}}]}